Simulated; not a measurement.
{"formula": "Ta2O2(SO4)3", "space_group": "Pna2_1", "property": "band gap", "method": {"name": "HSE06, without phonons or spin–orbit coupling, but for the values that name the coupling", "program": "dft"}, "notes": ["HSE06's band edges were sought on its k-mesh, at points where the ground state's bands lie at or near their edges, and where its own levels pointed to a narrower gap. So a place that symmetry doesn't fix is usually taken from those bands, and is only rough.", "The change that spin–orbit coupling makes to the gap is from HSE06 made self-consistent with it.", "Coordinates of k are in the reciprocal axes of the conventional cell."], "structure": {"cell": {"a": 9.911, "b": 11.848, "c": 8.634}, "sites": [["Ta", "4a", 0.0642, 0.1243, 0], ["Ta", "4a", 0.1193, 0.6202, 0.0496], ["S", "4a", 0.0539, 0.1397, 0.4344], ["S", "4a", 0.1673, 0.497, 0.6573], ["S", "4a", 0.2408, 0.3556, 0.1109], ["O", "4a", 0.007, 0.0381, 0.5191], ["O", "4a", 0.0394, 0.7664, 0.9705], ["O", "4a", 0.0532, 0.4624, 0.5474], ["O", "4a", 0.057, 0.1182, 0.2702], ["O", "4a", 0.0697, 0.1303, 0.8033], ["O", "4a", 0.113, 0.5752, 0.7722], ["O", "4a", 0.1224, 0.6486, 0.2424], ["O", "4a", 0.1282, 0.8212, 0.5386], ["O", "4a", 0.1354, 0.2814, 0.0412], ["O", "4a", 0.1875, 0.1733, 0.4938], ["O", "4a", 0.2124, 0.4696, 0.0463], ["O", "4a", 0.237, 0.4006, 0.7143], ["O", "4a", 0.2418, 0.3525, 0.2752], ["O", "4a", 0.2458, 0.0642, 0.0452]], "relaxed_in": "r²SCAN", "starting_structure": "a guess, made by putting other elements into another crystal's structure, and relaxing or resizing it with learned potentials"}, "values": {"band_gap_eV": 5.58, "gap_type": "indirect, but nearly direct", "valence_top_at": "zone-boundary point k = (0, 0, 0.5)", "conduction_bottom_at": "near k = (0.39, 0, 0)", "least_direct_gap_eV": 5.6, "least_direct_gap_at": "near k = (0.33, 0, 0.42)", "band_gap_with_spin_orbit_eV": 5.57, "least_direct_gap_with_spin_orbit_eV": 5.59}, "ground_state": {"method": "r²SCAN", "program": "dft", "energy_above_hull_meV_per_atom": 0, "band_gap_eV": 4.33, "band_gap_with_spin_orbit_eV": 4.31, "magnetic_order": "none"}, "notes_on_the_results": {"on_the_method": {"known_error": "In our tests on 35 oxides of early transition metals to which it gave over 4 eV, HSE06's gap was always wider than the measured one, mostly an edge of absorption, by 1.0 eV on average."}}, "run_times": {"this_property": ["HSE06 single point with band energies, 2 runs (76 atoms, 4 k-points): 40 s (bands at 4 k-points) and 47 s (bands at 6 k-points) on 32 vCPUs (AMD EPYC).", "HSE06+SOC single point with band energies (76 atoms, 4 k-points, bands at 4 k-points): 17 min on 32 vCPUs (Intel Xeon).", "Together these used 9.6 vCPU-hours."]}}